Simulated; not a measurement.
{"formula": "Cm2H4Se", "space_group": "R-3m", "property": "effective masses", "method": {"name": "r²SCAN without spin–orbit coupling or phonons, as the bare bands' conductivity masses, averaged over each edge's carriers at 300 K", "program": "The DFT code and BoltzTraP2 26.3.1", "known_error": "We have no test on magnets or on f bands, whose masses depend strongly on the functional."}, "notes": ["A carrier's mass is the harmonic mean over directions.", "The distance to the next band is the least at one k-point, among the states within 0.1 eV of the edge.", "The moments are held in their order, which a real crystal may have lost at 300 K. Another order, even of nearly the same energy, can halve or double a heavy mass.", "In reality an actinide's 5f bands are much changed by spin–orbit coupling and by correlation, which are left out, so the figures for any edge that is made of them are only a rough guide.", "Coordinates of k are in the reciprocal axes of the conventional cell.", "The remaining notes are on the crystal's structure and ground state.", "Nearly all the compounds of Cm from which the hull is built are copies of like elements' compounds, so a missing competing phase is likelier than usual.", "The gap in r²SCAN is typically 20 to 30% too narrow, by our tests.", "With spin–orbit coupling a gap in r²SCAN is usually too narrow, so it needn't be nearer the real one than the gap without.", "r²SCAN can choose the wrong magnetic order, or give one to a crystal that really has none."], "caution": "Some of these results are doubtful; see the notes after them.", "structure": {"cell": {"a": 3.862, "c": 21.92}, "sites": [["Cm", "6c", 0, 0, 0.2415], ["H", "6c", 0, 0, 0.1374], ["H", "6c", 0, 0, 0.4343], ["Se", "3a", 0, 0, 0]], "relaxed_in": "r²SCAN", "starting_structure": "a guess, made by putting other elements into another crystal's structure, with its cell estimated from like compounds, by learned potentials and a fit to DFT's volumes"}, "values": {"electron_mass_mₑ": 1.8, "electron_masses_by_direction_mₑ": {"in the ab plane": 1.7, "along c": 2.2}, "electron_density_of_states_mass_mₑ": 6.2, "effective_density_of_conduction_states_at_300_K_per_cm3": 3.9e+20, "conduction_bottom_at": "near k = (0.29, 0.35, 1)", "distance_to_the_next_conduction_band_of_its_spin_eV": 0.26, "hole_mass_mₑ": 0.44, "hole_masses_by_direction_mₑ": {"in the ab plane": 0.3, "along c": 5.8}, "hole_density_of_states_mass_mₑ": 0.86, "effective_density_of_valence_states_at_300_K_per_cm3": 2e+19, "valence_top_at": "zone-boundary point k = (0, 0, 1.5)", "distance_to_the_next_valence_band_of_its_spin_eV": 1.47}, "ground_state": {"method": "r²SCAN", "program": "dft", "energy_above_hull_meV_per_atom": 0, "magnetic_order": "antiferromagnetic"}, "notes_on_the_results": {"notes": ["HSE06 puts the valence top near k = (0, 0, 1), so the holes' masses may differ from these.", "The remaining notes are on the crystal's structure and ground state.", "In rougher runs, whose k-points may differ, another magnetic order lies only 2.3 meV per Cm above the one that is given, and has a gap in r²SCAN that is about 0.9 eV narrower."]}, "run_times": {"this_property": ["r²SCAN single point with band energies, 2 runs (7 atoms, 400 k-points, spin-polarised): 26 s (bands at 1 k-point) and 31 s (bands at 66 k-points) on 4 vCPUs (Intel Xeon).", "r²SCAN single point with band energies, 5 runs (7 atoms, 400 k-points, spin-polarised): from 11 s (bands at 256 k-points) to 30 s (bands at 320 k-points) on 16 vCPUs (Intel Xeon), summing to 92 s.", "BoltzTraP2, band interpolation and Boltzmann transport (7 atoms, 8 bands, 759 irreducible k-points): 46 s on 4 vCPUs (AMD EPYC).", "Together these used 31 vCPU-minutes."]}}